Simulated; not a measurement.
{"reaction": "Co(CH2CHCH2)(CO)3 + Al(N(CH3)2)3 → Co(N(CH3)2)(CO)3 + Al(CH2CHCH2)(N(CH3)2)2", "what": "Exchange of ligands in the gas: CH2CHCH2 on Co changes places with N(CH3)2 on the Al of Al(N(CH3)2)3.", "abbreviations": {"CH2CHCH2": "allyl"}, "about": "One reaction of two uncharged molecules in the gas. The first is a precursor for atomic layer or chemical vapour deposition, a fragment of one or the product of its earlier exchanges, and the other a co-reactant, etchant, by-product or radical that it may meet. Such reactions run where doses overlap, and are only analogues of those on a surface. The reaction was listed by rule, so the same pair may react faster in another way, and its molecules may never have been made. Each is taken as a monomer, though some, such as BH3 and many of Al's, dimerise. Formulas show which atoms are joined, and no multiple bonds.", "method": {"program": "PySCF 2.15.1, in Gaussian basis sets with density fitting. Elements beyond Kr have scalar-relativistic core potentials, and lighter ones no relativity.", "search": "The learned potential OrbMol-v2 searched each molecule's shapes, conformers and spins. It sought the path from random guesses with the bonds half made, and by drawing the free molecules together, and followed each saddle down on both sides. Isomers of one complex are taken to interconvert freely.", "structures": "The lowest few forms of each molecule and the lowest path's saddles were relaxed in ωB97X-D3(BJ), in def2-TZVP with def2-SVP on C and H. So were that path's intermediates, and the reactants' complex and the deepest one where the potential binds them by over 34 kJ/mol, in one whole spin. That functional also gave the harmonic vibrations (by finite differences), the dipoles, the Mayer bond orders and the Hirshfeld charges, whose free atoms are spherical, spin-restricted Hartree–Fock ones. A structure that is marked as repeated is ωB97X-V's instead, as are its vibrations.", "energies": "Single points on those structures in def2-TZVPD, with no counterpoise correction. ωB97M-V is the main method, and each molecule has the spin that is lowest in it. Open shells are unrestricted, and so is a singlet saddle, pair's complex or molecule with a partly filled d shell, where ωB97X-D3(BJ) finds that lower. Those states were tested for stability only in that functional, from which the others start. The d⁰ molecules of Cr, Ru and Os were tested too, unless a doubt says otherwise, but are taken as open shells only where all four functionals prefer that by 8 kJ/mol or more, since exact exchange favours it. Other singlet molecules are restricted and untested. r²SCAN has no exact exchange, and usually puts barriers too low. Spin–orbit coupling is left out, but for the levels of free O, OH and halogen atoms, which are from separate first-order PBE0 runs in our DFT code.", "thermal_terms": "Ideal gases at 1 bar, of rigid rotors with unscaled harmonic vibrations, each in one conformer. The entropy of modes under about 100 cm⁻¹ is damped by Grimme's formula. All the methods share these terms."}, "known_errors": ["Against measurements on small molecules, ωB97M-V missed three of our five marks. Its reaction enthalpies are off by 7 kJ/mol on average (8%) in 27 cases with no transition metal, which passed, and by 20 (24%) in 14 with one, which missed. Its 16 rates of abstraction are off threefold on average, which passed. Its 12 other rates are off twentyfold, and their changes between like cases by 106%, which missed. The worst are its only two of transition metals: Ti(NMe2)4 with NH3 is ten million times too slow, for no known reason, and Fe(CO)4 with H2, which changes spin, 20,000 times too fast. Its 20 activation energies are off by 7 kJ/mol (42%), which missed. In that order CCSD(T), which lacks that Ti case, is off by 6%, 16%, elevenfold, eightfold and 21%. Four more cases have no calculated rate. Nearly all the rates are of silanes and germanes, and none is of Mo, W, Ru, Rh or Ir, nor of an exchange between centres, a silylation, an addition to an oxo or a transfer of O.", "In 47 random cases with a rate, most of them small, a separate search from other random starts gave one over ten times higher in 1 (2%), by 300,000 times, and over ten times lower in 2.", "DFT refines only the potential's lowest saddle for a stage, unless that fails. "], "molecules": {"Co(CH2CHCH2)(CO)3": {"spin": "singlet", "reacting_bonds": ["Co–C 1.99 Å, order 0.48; summed over that group's 3 donor atoms, 1.93"], "charges_e": ["Co -0.02"], "dipole_D": 1.75, "symmetry_number": 1}, "Al(N(CH3)2)3": {"spin": "singlet", "reacting_bonds": ["Al–N 1.78 Å, order 1.11"], "charges_e": ["Al +0.58"], "dipole_D": 0.0, "symmetry_number": 6}, "Co(N(CH3)2)(CO)3": {"spin": "triplet", "other_spins_over_it_kJ_mol": {"singlet": {"ωB97M-V": 21.5, "PW6B95-D3(BJ)": 17.6, "PBE0-D3(BJ)": 17.2, "r²SCAN-D4": -15.7}}, "reacting_bonds": ["Co–N 1.85 Å, order 0.86"], "charges_e": ["Co +0.07"], "dipole_D": 0.38, "symmetry_number": 1}, "Al(CH2CHCH2)(N(CH3)2)2": {"spin": "singlet", "reacting_bonds": ["Al–C 1.96 Å, order 0.99; summed over that group's 3 donor atoms, 1.14"], "charges_e": ["Al +0.56"], "dipole_D": 0.84, "symmetry_number": 1}}, "reaction_enthalpy_at_298_K_kJ_mol": {"ωB97M-V": 131.4, "PW6B95-D3(BJ)": 128.8, "PBE0-D3(BJ)": 128.1, "r²SCAN-D4": 162.4, "range": "34.3 kJ/mol, 25% of their mean size", "signs": "agree"}, "of_which_zero_point_kJ_mol": -13.8, "reaction_entropy_at_298_K_J_mol_K": 71.0, "ωB97M-V_reaction_free_energy_at_1_bar_kJ_mol": {"100 °C": 105.8, "200 °C": 99.8, "300 °C": 94.0, "400 °C": 88.2}, "paths": [{"whole_spin": "singlet", "tries": 116, "path": "The lowest found, which DFT didn't confirm whole, so it has no rate. A lower one may exist.", "stages": [{"no_saddle_in_DFT": "The potential has one between the reactants' complex and an intermediate with both the old and the new bonds. Its run crashed, or ran out of time or memory."}, {"no_barrier": "On the potential the free products can fall together into an intermediate with both the old and the new bonds with no barrier. ωB97X-D3(BJ) single points at 24 places on that approach, from +49 to -183 kJ/mol over those molecules in their lowest spins, show none over 4 kJ/mol, though one between two of them wouldn't show, and that functional and basis tend to bind more than ωB97M-V does."}], "lowest_complexes_found": [{"what": "an intermediate with both the old and the new bonds", "enthalpy_over_the_free_reactants_at_298_K_kJ_mol": {"ωB97M-V": -25.7, "PW6B95-D3(BJ)": -24.3, "PBE0-D3(BJ)": -23.1, "r²SCAN-D4": -16.8, "range": "8.9 kJ/mol, 40% of their mean size", "signs": "agree"}, "entropy_at_298_K_J_mol_K": -217.5, "parting": ["Co–C 2.25 Å, order 0.44; summed over that group's 3 donor atoms, 0.76", "Al–N 1.96 Å, order 0.55"], "forming": ["Co–N 2.00 Å, order 0.59", "Al–C 2.01 Å, order 0.98; summed over that group's 3 donor atoms, 1.08"], "charge_on_the_first_reactants_atoms_e": 0.06}, {"what": "the reactants' complex", "enthalpy_over_the_free_reactants_at_298_K_kJ_mol": {"ωB97M-V": -36.3, "PW6B95-D3(BJ)": -37.5, "PBE0-D3(BJ)": -32.2, "r²SCAN-D4": -31.7, "range": "5.8 kJ/mol, 17% of their mean size", "signs": "agree"}, "entropy_at_298_K_J_mol_K": -186.3, "parting": ["Co–C 2.00 Å, order 0.49; summed over that group's 3 donor atoms, 1.93", "Al–N 1.78 Å, order 1.08"], "forming": ["Co–N 4.22 Å, order 0.00", "Al–C 3.74 Å, order 0.03"], "charge_on_the_first_reactants_atoms_e": 0.06}]}, {"whole_spin": "triplet", "tries": 312, "path": "The lowest found, which DFT didn't confirm whole, so it has no rate. A lower one may exist.", "stages": [{"no_saddle_in_DFT": "The potential has one between the reactants' complex and the products' complex. Its run crashed, or ran out of time or memory."}]}], "doubts": ["Some of these results are doubtful; see the notes after them."], "notes_on_the_results": {"doubts": ["Co(N(CH3)2)(CO)3 is lower as a singlet in r²SCAN-D4 (16 kJ/mol), but every method's values are for the triplet."]}, "run_times": ["search over shapes, conformers and spins, with the learned potential OrbMol-v2, 2 runs (15 to 16 atoms): 78 to 84 s each on 4 vCPUs (AMD EPYC, Intel Xeon).", "ωB97X-D3(BJ) relaxations and vibrations, and single points in four functionals, in PySCF, 3 runs (15 to 27 atoms): 2,497 to 4,622 s each on 8 vCPUs (AMD EPYC).", "search over shapes, conformers and spins, with the learned potential OrbMol-v2, 2 runs (27 to 28 atoms): 123 to 127 s each on 16 vCPUs (AMD EPYC).", "ωB97X-D3(BJ) relaxations and vibrations, and single points in four functionals, in PySCF (28 atoms): 1,302 s on 16 vCPUs (AMD EPYC).", "search for a reaction's path, with the learned potential OrbMol-v2, 3 runs (43 atoms): 3,727 to 5,167 s each on 16 vCPUs (AMD EPYC).", "a saddle search in PySCF, with no result as it passed its time limit, 2 runs: 60,004 s each on 32 vCPUs (AMD EPYC).", "a saddle search in PySCF, with no result as it passed its time limit, 2 runs: 60,004 s each on 60 vCPUs (AMD EPYC, Intel Xeon).", "ωB97X-D3(BJ) single points along a path, in PySCF (43 atoms): 6,702 s on 32 vCPUs (AMD EPYC).", "ωB97X-D3(BJ) relaxation of a complex, its vibrations, and single points in four functionals, in PySCF, 3 runs (43 atoms): 17,174 to 24,463 s each on 32 vCPUs (AMD EPYC).", "ωB97X-V relaxation of a complex, its vibrations, and single points in four functionals, in PySCF (43 atoms): 27,157 s on 32 vCPUs (AMD EPYC).", "search for a reaction's path, with the learned potential OrbMol-v2 (43 atoms): 4,499 s on 32 vCPUs (AMD EPYC)."]}